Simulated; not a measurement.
{"formula": "Mg13Ga16", "space_group": "I-43m", "property": "Bader charges", "method": {"name": "r²SCAN, with Bader's analysis of the density", "program": "our DFT code", "known_error": "In our tests on over 100 crystals, our DFT code's and VASP's mean charges of an element differed by 0.01 e in the median, and by about 0.3 e at most, in perchlorates, where our DFT code's match a calculation with all the electrons."}, "notes": ["Sites are numbered by element in the order of the structure's list, and are given only where an element's atoms differ by 0.05 e or more.", "A Bader charge is not an oxidation state: in a salt it's usually smaller, and in an alloy it also counts how the atoms share the space.", "Our own script averages the atoms' charges, and gives any maximum of the density on a bond between two like atoms of a non-metal or metalloid to those atoms.", "Electrons between the atoms, as in an electride, count as an atom's unless the density has a maximum there."], "values": {"mean_charges_e": {"Mg": 1.45, "Ga": -1.18}, "charges_of_unlike_sites_e": {"Mg1": 1.56, "Mg2": 1.45, "Ga1": -0.64, "Ga2": -1.36}, "mean_basin_volumes_Å3": {"Mg": 7.6, "Ga": 28.1}}, "structure": {"cell": {"a": 10.307}, "sites": [["Mg", "2a", 0, 0, 0], ["Mg", "24g", 0.1431, 0.1431, 0.4443], ["Ga", "8c", 0.1616, 0.1616, 0.1616], ["Ga", "24g", 0.0906, 0.0906, 0.7207]], "relaxed_in": "r²SCAN", "starting_structure": "a guess, made by putting other elements into another crystal's structure, and relaxing or resizing it with learned potentials"}, "ground_state": {"method": "r²SCAN", "program": "our DFT code", "energy_above_hull_meV_per_atom": 85, "magnetic_order": "none"}, "run_times": {"this_property": ["Our DFT code, r²SCAN single point with Bader charges (29 atoms, 6×6×6 k-mesh): 46 s on 16 vCPUs (Intel Xeon)."]}}